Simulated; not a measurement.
{"series": "The slip by 1/6[1 1 -2] on (1 1 1), in the glide set in diamond-cubic Ge, by normal strain", "what_changes": "the normal strain", "about": "These values are gathered from the members' own records, and the series may have further members that aren't given here. A pair of members is compared in the methods that have both. The methods disagree on it if two put it in opposite orders, each by more than any stated margin, and it's otherwise too close to tell if one is within that margin. Signs are counted likewise. A percentage is null where the mean size is within the margin. Agreement between methods doesn't show that they're right.", "quantities": [{"quantity": "the highest energy on the straight path, in mJ/m²", "methods_and_checks": [{"for": ["−3% of normal strain", "+3% of normal strain"], "about": "r²SCAN relaxed a member in the DFT code, with plane waves and PAW, and any other functional is a single point on that structure, scaled to its own volume but for HSE06 and TASK. The strain lies along the normal, with the plane's lattice held. Every functional's energy is at r²SCAN's constant normal stress, and counts the work done against that, which is most of the strain's effect, so their agreement on it says little. The energy of slip hasn't been checked against measurements. The effect of strain or of carriers hasn't been checked against measurements."}, {"for": ["none"], "about": "r²SCAN relaxed a member in the DFT code, with plane waves and PAW, and any other functional is a single point on that structure, scaled to its own volume but for HSE06 and TASK. The energy of slip hasn't been checked against measurements."}], "members": [{"member": "−3% of normal strain", "r2SCAN": 1821.0, "HSE06": 1897.0, "PBEsol": 1659.0, "LDA": 1718.0}, {"member": "none", "r2SCAN": 1664.0, "HSE06": 1736.0, "PBEsol": 1484.0, "LDA": 1545.0}, {"member": "+3% of normal strain", "note": "In HSE06 the DFT code warned of gap_may_close. That is a numerical caution on a cell with little or no gap, and not a finding.", "r2SCAN": 1497.0, "HSE06": 1570.0, "PBEsol": 1298.0, "LDA": 1364.0}], "agreement": {"margin": 5.0, "all methods": {"on_each_member's_sign": {"agree": 3, "disagree": 0}, "on_each_pair's_order": {"agree": 3, "disagree": 0}}, "HSE06 against r2SCAN": {"on_each_member's_sign": {"agree": 3, "disagree": 0}, "on_each_pair's_order": {"agree": 3, "disagree": 0}, "mean_difference": 73.7, "mean_absolute_difference_as_percent_of_the_mean_size": 4.4, "mean_absolute_difference_in_changes_between_members_as_percent_of_their_mean_size": 1.2}, "PBEsol against r2SCAN": {"on_each_member's_sign": {"agree": 3, "disagree": 0}, "on_each_pair's_order": {"agree": 3, "disagree": 0}, "mean_difference": -180.0, "mean_absolute_difference_as_percent_of_the_mean_size": 10.9, "mean_absolute_difference_in_changes_between_members_as_percent_of_their_mean_size": 11.4}, "LDA against r2SCAN": {"on_each_member's_sign": {"agree": 3, "disagree": 0}, "on_each_pair's_order": {"agree": 3, "disagree": 0}, "mean_difference": -118.0, "mean_absolute_difference_as_percent_of_the_mean_size": 7.1, "mean_absolute_difference_in_changes_between_members_as_percent_of_their_mean_size": 9.3}}}]}